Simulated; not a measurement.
{"material": "amorphous Si₄₂Mg₂₆Al₂₅Ta₇ oxide", "family": "silicate, aluminate and oxynitride glasses", "design": {"Al": 25, "Mg": 26, "Sr": 0, "La": 0, "Y": 0, "Sc": 0, "Ta": 7, "Ti": 0, "nitrogen": 0}, "nominal_atomic_percent": {"Si": 15.85, "Mg": 9.81, "Al": 9.43, "Ta": 2.64, "O": 62.26}, "method": "One small cell of this glass, which a learned potential quenched from the melt. r²SCAN in the DFT code relaxed the atoms without spin, in a cell whose volume the potential had set, and HSE06 was run on the result. A gap lies between a cell's highest filled and lowest empty levels at Γ, so tail and defect states count. The formation energy is from the elements' crystals and O₂ and N₂ molecules, with no correction. The quench is many orders of magnitude faster than any real melt's, and the glass has no hydrogen or pores, so a deposited film may be denser or lighter. This composition may crystallise or unmix when it is really melted.", "check_against_measurements": "None of these values has been checked against measurements.", "atoms_in_the_cell": {"Al": 8, "Mg": 8, "O": 51, "Si": 13, "Ta": 2}, "shows_crystalline_order": false, "formation_energy_ev_per_atom": -2.974, "r2scan_gap_ev": 3.95, "hse06_gap_ev": 5.136, "relaxation": {"converged": true, "steps": 8, "energy_change_ev": -0.152, "largest_force_left_ev_per_angstrom": 0.029}, "structure_from_the_learned_potential": {"cubic_cell_side_angstrom": 10.248, "positions_angstrom": {"Al": [[9.568, 2.848, 6.233], [7.3, 1.564, 4.961], [9.458, 3.298, 1.063], [6.362, 2.54, 7.437], [5.795, 5.898, 1.498], [3.181, 9.37, 3.021], [2.035, 3.744, 4.997], [9.888, 7.108, 0.31]], "Mg": [[4.151, 1.825, 4.966], [10.137, 8.572, 7.401], [4.829, 2.946, 0.197], [7.59, 1.369, 0.08], [3.828, 4.375, 7.362], [1.502, 4.267, 9.387], [1.688, 1.608, 1.099], [1.384, 6.621, 5.802]], "O": [[7.232, 9.884, 1.981], [0.17, 3.887, 4.811], [6.614, 0.356, 5.983], [5.962, 3.661, 8.885], [2.472, 5.221, 2.198], [8.958, 1.58, 4.419], [8.577, 9.538, 7.533], [3.146, 0.114, 7.185], [3.332, 3.391, 3.806], [6.056, 1.521, 3.686], [10.026, 6.642, 7.0], [7.95, 8.133, 3.905], [6.199, 6.388, 3.094], [5.883, 1.527, 0.98], [7.92, 5.271, 8.158], [3.193, 2.772, 1.211], [10.154, 4.045, 7.469], [8.203, 3.274, 10.025], [6.433, 6.903, 5.726], [3.155, 10.132, 4.616], [9.512, 4.556, 2.278], [4.98, 2.876, 6.463], [7.76, 2.76, 6.293], [9.664, 9.763, 2.855], [3.172, 8.099, 9.184], [0.65, 2.992, 0.227], [4.117, 8.121, 6.043], [2.773, 2.957, 8.477], [6.07, 8.759, 7.718], [1.181, 7.25, 1.232], [4.768, 6.819, 0.435], [10.097, 5.702, 9.511], [0.937, 1.722, 2.908], [6.796, 1.075, 8.438], [2.334, 2.272, 5.862], [7.086, 5.494, 0.416], [0.651, 6.222, 3.773], [2.737, 7.702, 3.308], [4.958, 4.361, 1.746], [3.044, 5.411, 9.122], [2.528, 5.078, 5.988], [8.376, 5.593, 4.471], [0.205, 8.417, 9.443], [8.696, 7.763, 1.357], [8.843, 1.764, 1.738], [1.74, 0.467, 9.399], [4.7, 9.856, 2.447], [2.209, 9.805, 1.575], [4.934, 6.458, 7.907], [1.525, 8.546, 6.21], [0.151, 1.507, 7.063]], "Si": [[3.482, 3.935, 2.283], [9.715, 1.149, 3.017], [2.963, 9.265, 5.994], [7.092, 10.011, 7.424], [8.37, 8.833, 2.502], [5.922, 0.598, 2.302], [9.535, 5.453, 7.955], [9.713, 5.017, 3.786], [1.806, 6.62, 2.614], [7.292, 4.502, 9.452], [5.44, 7.582, 6.81], [4.012, 6.664, 9.295], [7.192, 6.741, 4.285]], "Ta": [[1.94, 1.543, 7.605], [1.862, 9.01, 10.148]]}}, "structure_relaxed_by_dft": {"cubic_cell_side_angstrom": 10.248, "positions_angstrom": {"Al": [[9.553, 2.934, 6.325], [7.308, 1.551, 4.939], [9.487, 3.263, 1.024], [6.334, 2.582, 7.443], [5.789, 5.94, 1.527], [3.17, 9.339, 2.995], [2.019, 3.716, 4.966], [9.871, 7.166, 0.332]], "Mg": [[4.179, 1.833, 4.935], [10.104, 8.61, 7.38], [4.999, 2.934, 0.335], [7.662, 1.366, 10.233], [3.784, 4.398, 7.329], [1.414, 4.312, 9.261], [1.727, 1.665, 1.098], [1.332, 6.612, 5.776]], "O": [[7.243, 9.825, 2.283], [0.142, 3.868, 4.855], [6.681, 0.306, 5.952], [5.962, 3.665, 8.917], [2.462, 5.184, 2.166], [8.887, 1.566, 4.253], [8.575, 9.604, 7.682], [3.2, 0.111, 7.145], [3.331, 3.394, 3.796], [5.976, 1.533, 3.736], [9.947, 6.694, 6.972], [8.13, 8.051, 4.044], [6.246, 6.502, 3.094], [6.04, 1.479, 1.031], [7.855, 5.301, 8.139], [3.297, 2.735, 1.217], [10.126, 4.127, 7.539], [8.234, 3.307, 9.986], [6.45, 6.896, 5.754], [3.153, 10.086, 4.595], [9.442, 4.433, 2.315], [4.956, 2.896, 6.471], [7.765, 2.752, 6.294], [9.758, 9.717, 2.862], [3.147, 8.111, 9.18], [0.719, 3.072, 0.233], [4.128, 8.1, 6.042], [2.679, 2.984, 8.377], [6.084, 8.766, 7.718], [1.177, 7.231, 1.208], [4.69, 6.787, 0.462], [10.011, 5.774, 9.51], [0.942, 1.743, 2.884], [6.751, 1.101, 8.408], [2.338, 2.226, 5.798], [7.052, 5.511, 0.417], [0.621, 6.167, 3.741], [2.723, 7.661, 3.29], [4.992, 4.384, 1.816], [2.985, 5.437, 9.053], [2.473, 5.066, 5.952], [8.337, 5.503, 4.496], [0.187, 8.462, 9.462], [8.684, 7.751, 1.425], [8.967, 1.625, 1.546], [1.752, 0.485, 9.363], [4.671, 9.88, 2.395], [2.174, 9.801, 1.568], [4.931, 6.473, 7.929], [1.533, 8.535, 6.222], [0.154, 1.565, 7.063]], "Si": [[3.502, 3.928, 2.28], [9.742, 1.111, 2.939], [2.976, 9.241, 5.981], [7.088, 10.026, 7.425], [8.442, 8.793, 2.631], [5.947, 0.568, 2.371], [9.459, 5.535, 7.966], [9.682, 4.957, 3.788], [1.787, 6.586, 2.581], [7.281, 4.525, 9.459], [5.449, 7.585, 6.828], [3.973, 6.667, 9.295], [7.228, 6.725, 4.328]], "Ta": [[1.963, 1.531, 7.534], [1.854, 9.051, 10.133]]}}, "run_times": ["a learned potential's quench at 7 K/ps in LAMMPS, 4 melts to a run, 4 runs (397 to 400 atoms): 2,793 to 4,945 s each on 4 vCPUs (AMD EPYC, Intel Xeon).", "a learned potential's quench of 6 small cells in LAMMPS (82 atoms): 318 s on 4 vCPUs (AMD EPYC).", "r²SCAN relaxation, 6 runs (80 to 82 atoms): 23 to 83 s each on 16 vCPUs (AMD EPYC, Intel Xeon).", "r²SCAN single point, 6 runs (80 to 82 atoms): 6 to 11 s each on 16 vCPUs (AMD EPYC, Intel Xeon).", "HSE06 single point, 6 runs (80 to 82 atoms): 13 to 26 s each on 16 vCPUs (AMD EPYC, Intel Xeon)."]}